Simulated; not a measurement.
{"formula": "In7S10", "space_group": "R32", "property": "infrared spectrum", "method": {"name": "r²SCAN+rVV10, from the harmonic vibrations at Γ and the Born charges, with the response to a field in r²SCAN", "program": "dft", "known_error": "In our tests of r²SCAN on 200 measured infrared and Raman lines of 41 crystals, half of the frequencies were within 1.6% and nine in ten within 7%, soft ones worst, but no intensity was compared with a measurement."}, "notes": ["By symmetry, the optical modes are 16A1, seen in Raman spectra alone; 17A2, seen in infrared spectra alone; and 33E, seen in both Raman and infrared spectra.", "Only a few kinds of bond are examined in naming a mode's motion, so it may also stretch others.", "The lines are at their harmonic, transverse frequencies. Stability away from Γ wasn't calculated. Intensities are areas, averaged over directions and for a mole of the formula as it's written. A relative one has the largest as 100, and is null where symmetry forbids the line. Brackets give the direction of the field that is absorbed. Only the main shares of the kinetic energy are given.", "The remaining notes are on the crystal's structure and ground state.", "The gap in r²SCAN+rVV10 is typically 20 to 30% too narrow, by our tests."], "caution": "Some of these results are doubtful; see the notes after them.", "values": {"infrared_active_lines": 50, "strongest_line_cm-1": 263, "its_intensity_km_per_mol": 707, "total_intensity_km_per_mol": 4899, "highest_polar_longitudinal_frequency_cm-1": 377, "lines": [{"frequency_cm-1": 41, "symmetry": "A2 (∥ c)", "relative_intensity": 5, "raman_active": false, "kinetic_energy": "In 58%, S 42%"}, {"frequency_cm-1": 43, "symmetry": "A1", "relative_intensity": null, "raman_active": true, "kinetic_energy": "In 74%, S 26%"}, {"frequency_cm-1": 44, "symmetry": "E (⊥ c)", "relative_intensity": 0, "raman_active": true, "kinetic_energy": "In 79%, S 21%"}, {"frequency_cm-1": 47, "symmetry": "E (⊥ c)", "relative_intensity": 1, "raman_active": true, "kinetic_energy": "In 73%, S 27%"}, {"frequency_cm-1": 52, "symmetry": "E (⊥ c)", "relative_intensity": 0, "raman_active": true, "kinetic_energy": "In 82%, S 18%"}, {"frequency_cm-1": 54, "symmetry": "A2 (∥ c)", "relative_intensity": 4, "raman_active": false, "kinetic_energy": "In 71%, S 29%"}, {"frequency_cm-1": 57, "symmetry": "E (⊥ c)", "relative_intensity": 1, "raman_active": true, "kinetic_energy": "In 80%, S 20%"}, {"frequency_cm-1": 59, "symmetry": "A2 (∥ c)", "relative_intensity": 2, "raman_active": false, "kinetic_energy": "In 54%, S 46%"}, {"frequency_cm-1": 61, "symmetry": "A1", "relative_intensity": null, "raman_active": true, "kinetic_energy": "In 77%, S 23%"}, {"frequency_cm-1": 63, "symmetry": "A2 (∥ c)", "relative_intensity": 0, "raman_active": false, "kinetic_energy": "In 75%, S 25%"}, {"frequency_cm-1": 64, "symmetry": "E (⊥ c)", "relative_intensity": 3, "raman_active": true, "kinetic_energy": "In 60%, S 40%"}, {"frequency_cm-1": 69, "symmetry": "E (⊥ c)", "relative_intensity": 6, "raman_active": true, "kinetic_energy": "In 71%, S 29%"}, {"frequency_cm-1": 72, "symmetry": "E (⊥ c)", "relative_intensity": 6, "raman_active": true, "kinetic_energy": "In 55%, S 45%"}, {"frequency_cm-1": 73, "symmetry": "A2 (∥ c)", "relative_intensity": 1, "raman_active": false, "kinetic_energy": "In 71%, S 29%"}, {"frequency_cm-1": 77, "symmetry": "E (⊥ c)", "relative_intensity": 0, "raman_active": true, "kinetic_energy": "In 69%, S 31%"}, {"frequency_cm-1": 80, "symmetry": "E (⊥ c)", "relative_intensity": 0, "raman_active": true, "kinetic_energy": "In 74%, S 26%"}, {"frequency_cm-1": 82, "symmetry": "A1", "relative_intensity": null, "raman_active": true, "kinetic_energy": "In 84%, S 16%"}, {"frequency_cm-1": 87, "symmetry": "E (⊥ c)", "relative_intensity": 0, "raman_active": true, "kinetic_energy": "In 65%, S 35%"}, {"frequency_cm-1": 92, "symmetry": "A1", "relative_intensity": null, "raman_active": true, "kinetic_energy": "In 70%, S 30%"}, {"frequency_cm-1": 92, "symmetry": "E (⊥ c)", "relative_intensity": 3, "raman_active": true, "kinetic_energy": "In 78%, S 22%"}, {"frequency_cm-1": 92, "symmetry": "A2 (∥ c)", "relative_intensity": 1, "raman_active": false, "kinetic_energy": "S 68%, In 32%"}, {"frequency_cm-1": 99, "symmetry": "E (⊥ c)", "relative_intensity": 0, "raman_active": true, "kinetic_energy": "S 62%, In 38%"}, {"frequency_cm-1": 104, "symmetry": "E (⊥ c)", "relative_intensity": 0, "raman_active": true, "kinetic_energy": "In 75%, S 25%"}, {"frequency_cm-1": 105, "symmetry": "A2 (∥ c)", "relative_intensity": 0, "raman_active": false, "kinetic_energy": "In 80%, S 20%"}, {"frequency_cm-1": 110, "symmetry": "E (⊥ c)", "relative_intensity": 0, "raman_active": true, "kinetic_energy": "In 73%, S 27%"}, {"frequency_cm-1": 115, "symmetry": "A2 (∥ c)", "relative_intensity": 1, "raman_active": false, "kinetic_energy": "S 57%, In 43%"}, {"frequency_cm-1": 117, "symmetry": "A1", "relative_intensity": null, "raman_active": true, "kinetic_energy": "In 75%, S 25%"}, {"frequency_cm-1": 129, "symmetry": "A1", "relative_intensity": null, "raman_active": true, "kinetic_energy": "In 77%, S 23%"}, {"frequency_cm-1": 131, "symmetry": "E (⊥ c)", "relative_intensity": 1, "raman_active": true, "kinetic_energy": "In 73%, S 27%"}, {"frequency_cm-1": 178, "symmetry": "A1", "relative_intensity": null, "raman_active": true, "kinetic_energy": "In 72%, S 28%"}, {"frequency_cm-1": 223, "symmetry": "A2 (∥ c)", "relative_intensity": 0, "raman_active": false, "kinetic_energy": "S 85%"}, {"frequency_cm-1": 229, "symmetry": "A1", "relative_intensity": null, "raman_active": true, "kinetic_energy": "S 74%, In 26%"}, {"frequency_cm-1": 236, "symmetry": "E (⊥ c)", "relative_intensity": 0, "raman_active": true, "kinetic_energy": "S 83%, In 17%", "motion": "stretches In–S"}, {"frequency_cm-1": 241, "symmetry": "E (⊥ c)", "relative_intensity": 33, "raman_active": true, "kinetic_energy": "S 76%, In 24%", "motion": "stretches In–S"}, {"frequency_cm-1": 242, "symmetry": "A2 (∥ c)", "relative_intensity": 20, "raman_active": false, "kinetic_energy": "S 69%, In 31%"}, {"frequency_cm-1": 243, "symmetry": "A1", "relative_intensity": null, "raman_active": true, "kinetic_energy": "S 64%, In 36%"}, {"frequency_cm-1": 246, "symmetry": "E (⊥ c)", "relative_intensity": 79, "raman_active": true, "kinetic_energy": "S 86%", "motion": "stretches In–S"}, {"frequency_cm-1": 249, "symmetry": "E (⊥ c)", "relative_intensity": 0, "raman_active": true, "kinetic_energy": "S 82%, In 18%", "motion": "stretches In–S"}, {"frequency_cm-1": 251, "symmetry": "A2 (∥ c)", "relative_intensity": 35, "raman_active": false, "kinetic_energy": "S 86%", "motion": "stretches In–S"}, {"frequency_cm-1": 253, "symmetry": "A1", "relative_intensity": null, "raman_active": true, "kinetic_energy": "S 86%", "motion": "stretches In–S"}, {"frequency_cm-1": 263, "symmetry": "A2 (∥ c)", "relative_intensity": 33, "raman_active": false, "kinetic_energy": "S 86%", "motion": "stretches In–S"}, {"frequency_cm-1": 263, "symmetry": "E (⊥ c)", "relative_intensity": 100, "raman_active": true, "kinetic_energy": "S 86%", "motion": "stretches In–S"}, {"frequency_cm-1": 266, "symmetry": "E (⊥ c)", "relative_intensity": 0, "raman_active": true, "kinetic_energy": "S 81%, In 19%", "motion": "stretches In–S"}, {"frequency_cm-1": 268, "symmetry": "A2 (∥ c)", "relative_intensity": 81, "raman_active": false, "kinetic_energy": "S 81%, In 19%", "motion": "stretches In–S"}, {"frequency_cm-1": 269, "symmetry": "A1", "relative_intensity": null, "raman_active": true, "kinetic_energy": "S 89%", "motion": "stretches In–S"}, {"frequency_cm-1": 281, "symmetry": "E (⊥ c)", "relative_intensity": 23, "raman_active": true, "kinetic_energy": "S 85%, In 15%", "motion": "stretches In–S"}, {"frequency_cm-1": 289, "symmetry": "E (⊥ c)", "relative_intensity": 4, "raman_active": true, "kinetic_energy": "S 85%, In 15%", "motion": "stretches In–S"}, {"frequency_cm-1": 292, "symmetry": "A2 (∥ c)", "relative_intensity": 53, "raman_active": false, "kinetic_energy": "S 89%", "motion": "stretches In–S"}, {"frequency_cm-1": 297, "symmetry": "E (⊥ c)", "relative_intensity": 35, "raman_active": true, "kinetic_energy": "S 92%", "motion": "stretches In–S"}, {"frequency_cm-1": 298, "symmetry": "A1", "relative_intensity": null, "raman_active": true, "kinetic_energy": "S 88%", "motion": "stretches In–S"}, {"frequency_cm-1": 299, "symmetry": "E (⊥ c)", "relative_intensity": 0, "raman_active": true, "kinetic_energy": "S 89%", "motion": "stretches In–S"}, {"frequency_cm-1": 305, "symmetry": "E (⊥ c)", "relative_intensity": 54, "raman_active": true, "kinetic_energy": "S 88%", "motion": "stretches In–S"}, {"frequency_cm-1": 306, "symmetry": "A1", "relative_intensity": null, "raman_active": true, "kinetic_energy": "S 92%", "motion": "stretches In–S"}, {"frequency_cm-1": 310, "symmetry": "E (⊥ c)", "relative_intensity": 0, "raman_active": true, "kinetic_energy": "S 86%", "motion": "stretches In–S"}, {"frequency_cm-1": 312, "symmetry": "A2 (∥ c)", "relative_intensity": 0, "raman_active": false, "kinetic_energy": "S 89%", "motion": "stretches In–S"}, {"frequency_cm-1": 313, "symmetry": "E (⊥ c)", "relative_intensity": 25, "raman_active": true, "kinetic_energy": "S 84%, In 16%", "motion": "stretches In–S"}, {"frequency_cm-1": 318, "symmetry": "A1", "relative_intensity": null, "raman_active": true, "kinetic_energy": "S 77%, In 23%", "motion": "stretches In–S"}, {"frequency_cm-1": 321, "symmetry": "E (⊥ c)", "relative_intensity": 1, "raman_active": true, "kinetic_energy": "S 90%", "motion": "stretches In–S"}, {"frequency_cm-1": 329, "symmetry": "E (⊥ c)", "relative_intensity": 23, "raman_active": true, "kinetic_energy": "S 76%, In 24%", "motion": "stretches In–S"}, {"frequency_cm-1": 336, "symmetry": "E (⊥ c)", "relative_intensity": 0, "raman_active": true, "kinetic_energy": "S 78%, In 22%", "motion": "stretches In–S"}, {"frequency_cm-1": 336, "symmetry": "A1", "relative_intensity": null, "raman_active": true, "kinetic_energy": "S 86%", "motion": "stretches In–S"}, {"frequency_cm-1": 337, "symmetry": "A2 (∥ c)", "relative_intensity": 18, "raman_active": false, "kinetic_energy": "S 86%", "motion": "stretches In–S"}, {"frequency_cm-1": 341, "symmetry": "A1", "relative_intensity": null, "raman_active": true, "kinetic_energy": "S 75%, In 25%", "motion": "stretches In–S"}, {"frequency_cm-1": 346, "symmetry": "E (⊥ c)", "relative_intensity": 3, "raman_active": true, "kinetic_energy": "S 83%, In 17%", "motion": "stretches In–S"}, {"frequency_cm-1": 365, "symmetry": "E (⊥ c)", "relative_intensity": 20, "raman_active": true, "kinetic_energy": "S 87%", "motion": "stretches In–S"}, {"frequency_cm-1": 373, "symmetry": "A2 (∥ c)", "relative_intensity": 10, "raman_active": false, "kinetic_energy": "S 84%, In 16%", "motion": "stretches In–S"}]}, "structure": {"cell": {"a": 13.329, "c": 17.435}, "sites": [["In", "6c", 0, 0, 0.0782], ["In", "18f", -0.0034, 0.5718, 0.7475], ["In", "18f", 0.0937, 0.8954, 0.27], ["S", "6c", 0, 0, 0.3274], ["S", "9d", 0.3963, 0, 0], ["S", "9e", 0.8336, 0, 0.5], ["S", "18f", 0.0342, 0.5759, 0.3948], ["S", "18f", 0.0482, 0.1934, 0.1324]], "relaxed_in": "r²SCAN+rVV10", "starting_structure": "a guess, made by putting other elements into another crystal's structure, and relaxing or resizing it with learned potentials"}, "ground_state": {"method": "r²SCAN+rVV10", "program": "dft", "energy_above_hull_meV_per_atom": 64, "magnetic_order": "none"}, "notes_on_the_results": {"notes": ["The second strongest line, at 268 cm⁻¹, is 81% as strong as the strongest, so a small error could make them change places.", "The Born charges, as means over directions and each element's atoms, are 2.66 for In and −1.86 for S. A line's dipole needn't follow from the mean Born charges, since their principal values run from 2.08 to 3.37 for In and from −2.77 to −0.91 for S."]}, "run_times": {"this_property": ["r²SCAN+rVV10 finite-difference Γ-point phonons with their ground state (34 atoms, 3×3×3 k-mesh): 11 min on 16 vCPUs (Intel Xeon).", "r²SCAN DFPT permittivity and Born charges with their ground state (34 atoms, 3×3×3 k-mesh, further k-points of its own for the field's response): 52 s on 16 vCPUs (AMD EPYC).", "Together these used 3.2 vCPU-hours."]}}